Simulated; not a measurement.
{"material": "Cmcm LaRh(010) on R-3m NaHF₂(01-12)", "family": "metals on semiconductors and insulators", "design": {"substrate": "NaHF2", "film": "LaRh", "fit": 1}, "method": "One abrupt interface between two stoichiometric slabs in vacuum, at 0 K, with the film strained to the substrate. Indices are on the axes of each space group's standard setting. Each crystal was relaxed beforehand in r²SCAN+rVV10 in VASP. The learned potential PET-MAD ranked its faces and endings, and with D3 chose the arrangement, and but for magnetic metals and some other magnets set the film's thinning and inner displacements and each slab's far face, which DFT holds as they are. r²SCAN+rVV10 in our DFT code (PAW, 480 eV, dipole correction) relaxed up to 6 Å on each side of the interface, and the same atoms of each slab alone, for up to three pairs of endings. The values are those of the pair with the highest work of separation less the cost of its two cuts, which is the potential's less what the bare slabs gain in DFT. Band edges are those of the unstrained bulk crystals in HSE06, plus any spin–orbit shift from r²SCAN in VASP, lined up by the atoms' potentials in each slab's middle, and followed to the interface along any field there.", "check_against_measurements": {"summary": "The barriers were compared with published measurements on 249 pairs, whatever face was measured and with a pair's two barriers related by its measured gap, and were 0.45 eV off for electrons and 0.53 for holes (root mean square), with the largest misses on wide gaps. Their differences between two substrates under one metal beat predicting none, though for electrons only narrowly without the gaps of over 5 eV, but those between two metals on one substrate didn't: they were 0.44 eV off against 0.38, though 70% of those measured at 0.2 eV or more had the right sign. The works were compared with those of 62 pairs, mostly from liquid drops on ceramics or glass and then raised by 28% (the median by which the solid metals' calculated surface energies exceed their liquids' measured surface tensions), and were 0.76 J/m² too high on average, most of all on nitrides, SiC and diamond, and their differences were worse than predicting none (1.04 against 0.54 J/m²). The dipole is unchecked. Where two metals' barriers were calculated to differ by 0.65 eV or more, the measured difference was typically a third of that, so a ranking of metals is the calculation's, and may not hold in real contacts. The 25 electron barriers that were calculated at 0.6 eV or less, with 1.5 eV or more for holes, were 0.5 eV too low on average. About a fifth of the library was added after this comparison: most of its magnets, ordered alloys and semimetals, every crystal of over 24 atoms, and those with Pr, Nd or a noble gas. Eleven electron barriers with those metals, seven of them Cr's, were then 0.77 eV off, or 0.43 without Cr on BN, which was 2.2 eV too low. Three more were stopped unfinished.", "properties": {"electron barrier": {"bar": "missed, with an error in a change of substrate of 0.63 eV, against a bar of 0.40 and 1.31 for predicting no change", "least_change_taken_as_resolved": "0.65 eV"}, "hole barrier": {"bar": "missed, with an error in a change of substrate of 0.80 eV, against a bar of 0.40 and 1.71 for predicting no change", "least_change_taken_as_resolved": "0.8 eV"}}, "failed": {"a barrier's change between two metals on one substrate": "an error of 0.44 eV, against a bar of 0.40 and 0.38 for predicting no change", "work of separation": "an error in a change of 1.04 J/m², against a bar of 0.45 and 0.54 for predicting no change"}}, "known_limit": "Against measurements of liquid metals on crystals with a gap, this method's works of separation did worse than predicting no change. They are those of ideal, clean faces, and can be many times the measured ones, above all on diamond, SiC and nitrides. Our DFT code often warns that a k-mesh, which is shifted off Γ, lacks the crystal's symmetry. For 107 bulk crystals with that warning, the HSE06 gaps were within 0.1 eV of VASP's. Its effect on the slabs is untested.", "warnings": ["Nothing tests how far the two crystals would react in time, or whether this interface could be grown. Other faces, endings or oxygen contents can give very different values."], "caution": "Some of these results are doubtful; see the notes after them.", "substrate": {"formula": "NaHF2", "space_group": "R-3m", "lattice_lengths_A": [3.359, 3.359, 13.72], "face": "(01-12)", "cells_in_the_ending": 1, "outer_planes_before_relaxing": "F, NaH at 0.4 Å, F at 0.9 Å, F at 2.7 Å", "on_the_relaxed_bare_face": "each element's outermost atom lies at a depth of 0.0 Å for F, 0.4 Å for H and 0.5 Å for Na", "hse06_gap_eV": 9.41, "r2scan_rvv10_gap_without_spin_orbit_coupling_eV": 7.84, "spin_orbit_coupling_included": false, "bare_ionisation_energy_eV": 9.85, "bare_electron_affinity_eV": 0.44}, "film": {"formula": "LaRh", "space_group": "Cmcm", "lattice_lengths_A": [3.966, 11.513, 4.098], "face": "(010)", "cells_in_the_ending": 1, "outer_planes_before_relaxing": "La, Rh at 0.6 Å, Rh at 2.6 Å", "on_the_relaxed_bare_face": "each element's outermost atom lies at a depth of 0.0 Å for La and 0.6 Å for Rh", "note": "The lattice lengths are the unstrained crystal's, and the bare levels the strained film's.", "bare_work_function_eV": 2.87}, "fit": "6 cells of LaRh(010) on 6 of NaHF₂(01-12), with [001] along [4-1-3-1], in 100.1 Å² and 216 atoms; the film is strained by +3.6% and −0.9% in the plane and −2.1% along its normal", "values": {"electron_barrier_eV": 1.42, "hole_barrier_eV": 8.0, "work_of_separation_J_per_m2": 0.4, "shortest_distance_across_A": 2.6, "interface_dipole_eV": 1.01}, "standard_errors": {}, "definitions": {"electron_barrier_eV": "The substrate's conduction edge less the Fermi level.", "hole_barrier_eV": "The Fermi level less the substrate's valence edge.", "work_of_separation_J_per_m2": "The energy to part the interface into two relaxed slabs, with the film still strained.", "shortest_distance_across_A": "The shortest distance between an atom of the substrate and one of the film.", "interface_dipole_eV": "How far joining raises the film's levels against the substrate's, from where a common vacuum level puts them."}, "search": ["the learned potential PET-MAD, with D3's dispersion, relaxed 32 placings, and has a work of separation of 0.67 J/m² for this one", "NaHF₂ ends, before relaxing and in one cell of its face, in F, NaH at 0.4 Å, F at 0.9 Å, F at 2.7 Å", "LaRh ends, before relaxing and in one cell of its face, in La, Rh at 0.6 Å, Rh at 2.6 Å"], "other_endings": [], "bonding": "shortest distance across 2.60 Å (La–F, the film's atom first); contacts within 1.17 times their covalent radii and 0.7 Å of both atoms' shortest: La–F 6.0 per nm² at 2.60–2.79 Å, Rh–Na 1.0 per nm² at 3.33 Å", "structure": {"cell_A": [[6.718, 4.968, 0.0], [-6.718, 9.935, 0.0], [0.0, 0.0, 43.2]], "symbols": "F Na H F F Na H F F Na H F F Na H F F Na H F F Na H F F Na H F F Na H F F Na H F F Na H F F Na H F F Na H F F Na H F F Na H F F Na H F F Na H F F Na H F F Na H F F Na H F F Na H F F Na H F F Na H F F Na H F F Na H F F Na H F F Na H F F Na H F F Na H F F Na H F F Na H F F Na H F F Na H F F Na H F F Na H F F Na H F F Na H F F Na H F F Na H F F Na H F F Na H F F Na H F F Na H F La Rh Rh La La Rh Rh La La Rh Rh La La Rh Rh La La Rh Rh La La Rh Rh La La Rh Rh La La Rh Rh La La Rh Rh La La Rh Rh La La Rh Rh La La Rh Rh La", "substrate_atoms": 168, "positions_from_the_learned_potential_A": [[-1.68, 6.55, 7.51], [-0.0, 7.92, 7.94], [-1.68, 5.53, 7.86], [-1.68, 9.38, 8.28], [-0.0, 7.75, 10.19], [-1.68, 9.2, 10.58], [-0.0, 6.71, 10.63], [-0.0, 5.66, 11.06], [-1.68, 8.92, 12.87], [-0.0, 5.39, 13.31], [-1.68, 7.88, 13.31], [-1.68, 6.83, 13.76], [-0.0, 5.09, 15.55], [-1.68, 6.53, 15.99], [-0.0, 9.01, 15.99], [-3.36, 7.97, 16.43], [-1.68, 6.23, 18.22], [-0.0, 7.66, 18.67], [-1.68, 5.18, 18.67], [-1.68, 9.1, 19.11], [0.02, 7.46, 20.94], [-1.69, 8.85, 21.29], [0.02, 6.4, 21.24], [-3.43, 5.33, 21.81], [-1.59, 8.97, 24.69], [-3.31, 5.44, 24.04], [-1.68, 7.89, 24.05], [-1.77, 7.06, 23.45], [-1.68, 11.52, 7.51], [-0.0, 12.89, 7.94], [-1.68, 10.49, 7.86], [5.04, 4.42, 8.28], [-0.0, 12.72, 10.19], [5.04, 4.23, 10.58], [-0.0, 11.68, 10.63], [-0.0, 10.63, 11.06], [5.04, 3.95, 12.87], [-0.0, 10.36, 13.31], [-1.68, 12.84, 13.31], [-1.68, 11.8, 13.76], [-0.0, 10.06, 15.55], [-1.68, 11.5, 15.99], [-0.0, 13.98, 15.99], [3.36, 3.0, 16.43], [-1.68, 11.19, 18.22], [-0.0, 12.63, 18.67], [-1.68, 10.15, 18.67], [5.04, 4.13, 19.11], [0.01, 12.35, 21.04], [5.06, 3.92, 21.34], [-0.02, 11.33, 21.47], [-3.32, 10.27, 21.91], [5.48, 4.14, 24.78], [-3.27, 10.31, 24.12], [-1.45, 12.89, 24.34], [-1.66, 11.98, 23.9], [1.68, 1.58, 7.51], [3.36, 2.96, 7.94], [-5.04, 10.49, 7.86], [1.68, 4.42, 8.28], [3.36, 2.78, 10.19], [1.68, 4.23, 10.58], [-3.36, 11.68, 10.63], [-3.36, 10.63, 11.06], [1.68, 3.95, 12.87], [-3.36, 10.36, 13.31], [1.68, 2.91, 13.31], [1.68, 1.86, 13.76], [-3.36, 10.06, 15.55], [1.68, 1.56, 15.99], [3.36, 4.04, 15.99], [0.0, 3.0, 16.43], [1.68, 1.26, 18.22], [3.36, 2.7, 18.67], [-5.04, 10.15, 18.67], [1.68, 4.13, 19.11], [-3.33, 12.37, 21.03], [1.75, 3.96, 21.35], [-3.32, 11.35, 21.45], [-0.03, 0.39, 21.93], [1.5, 3.96, 23.87], [0.13, 0.78, 24.08], [1.72, 3.02, 24.28], [1.99, 1.91, 24.71], [1.68, 6.55, 7.51], [3.36, 7.92, 7.94], [1.68, 5.53, 7.86], [1.68, 9.38, 8.28], [3.36, 7.75, 10.19], [1.68, 9.2, 10.58], [3.36, 6.71, 10.63], [3.36, 5.66, 11.06], [1.68, 8.92, 12.87], [3.36, 5.39, 13.31], [1.68, 7.88, 13.31], [1.68, 6.83, 13.76], [3.36, 5.09, 15.55], [1.68, 6.53, 15.99], [3.36, 9.01, 15.99], [0.0, 7.97, 16.43], [1.68, 6.23, 18.22], [3.36, 7.66, 18.67], [1.68, 5.18, 18.67], [1.68, 9.1, 19.11], [3.35, 7.32, 21.07], [1.67, 8.88, 21.35], [3.4, 6.36, 21.58], [0.03, 5.3, 21.61], [1.71, 8.75, 23.93], [-0.16, 5.52, 23.76], [1.57, 7.81, 24.38], [1.41, 6.63, 24.82], [1.68, 11.52, 7.51], [-3.36, 7.92, 7.94], [1.68, 10.49, 7.86], [-5.04, 9.38, 8.28], [-3.36, 7.75, 10.19], [-5.04, 9.2, 10.58], [-3.36, 6.71, 10.63], [-3.36, 5.66, 11.06], [-5.04, 8.92, 12.87], [-3.36, 5.39, 13.31], [-5.04, 7.88, 13.31], [1.68, 11.8, 13.76], [-3.36, 5.09, 15.55], [1.68, 11.5, 15.99], [-3.36, 9.01, 15.99], [0.0, 12.93, 16.43], [1.68, 11.19, 18.22], [-3.36, 7.66, 18.67], [1.68, 10.15, 18.67], [-5.04, 9.1, 19.11], [-3.41, 7.43, 20.96], [-5.05, 8.91, 21.35], [-3.42, 6.4, 21.36], [-0.04, 10.26, 21.95], [-5.03, 8.85, 23.77], [0.01, 10.42, 24.16], [-5.02, 7.94, 24.24], [1.72, 11.7, 24.71], [5.04, 6.55, 7.51], [-0.0, 2.96, 7.94], [5.04, 5.53, 7.86], [-1.68, 4.42, 8.28], [-0.0, 2.78, 10.19], [-1.68, 4.23, 10.58], [-0.0, 1.74, 10.63], [-0.0, 0.69, 11.06], [-1.68, 3.95, 12.87], [-0.0, 0.42, 13.31], [-1.68, 2.91, 13.31], [5.04, 6.83, 13.76], [-0.0, 0.12, 15.55], [5.04, 6.53, 15.99], [-0.0, 4.04, 15.99], [3.36, 7.97, 16.43], [5.04, 6.23, 18.22], [-0.0, 2.7, 18.67], [5.04, 5.18, 18.67], [-1.68, 4.13, 19.11], [0.03, 2.47, 21.02], [-1.73, 3.93, 21.28], [-0.01, 1.46, 21.42], [3.44, 5.31, 22.14], [-1.69, 3.92, 23.59], [3.36, 5.28, 24.44], [-1.76, 2.98, 24.13], [4.87, 6.95, 24.74], [0.05, 2.53, 35.69], [0.62, 5.43, 35.11], [1.17, 0.89, 33.16], [1.72, 3.79, 32.65], [1.13, 0.86, 30.23], [1.71, 3.79, 29.78], [0.02, 2.52, 27.95], [0.7, 5.59, 27.17], [3.41, 5.02, 35.69], [3.98, 7.92, 35.11], [4.53, 3.38, 33.16], [5.08, 6.27, 32.65], [4.49, 3.32, 30.27], [4.98, 6.19, 29.68], [3.24, 4.96, 27.79], [4.12, 7.91, 27.14], [-2.19, 5.85, 35.69], [-1.62, 8.75, 35.11], [-1.07, 4.21, 33.16], [-0.52, 7.1, 32.65], [-1.06, 4.22, 30.22], [-0.51, 7.11, 29.67], [-1.96, 5.76, 27.53], [-1.65, 8.75, 27.2], [1.17, 8.33, 35.69], [1.74, 11.23, 35.11], [2.29, 6.69, 33.16], [2.84, 9.58, 32.65], [2.29, 6.74, 30.23], [3.02, 9.68, 29.65], [1.14, 8.65, 27.9], [1.81, 11.35, 27.22], [-4.43, 9.16, 35.69], [2.86, 2.12, 35.11], [-3.31, 7.52, 33.16], [-2.75, 10.41, 32.65], [-3.28, 7.52, 30.24], [-2.79, 10.38, 29.74], [-4.45, 9.27, 27.74], [2.72, 2.09, 27.2], [-1.07, 11.64, 35.69], [6.22, 4.61, 35.11], [0.05, 10.0, 33.16], [0.6, 12.9, 32.65], [0.06, 10.02, 30.22], [0.62, 12.89, 29.69], [-1.15, 11.57, 27.8], [-0.7, 14.35, 27.23]], "relaxed_positions_A": [[-1.68, 6.55, 7.51], [-0.0, 7.92, 7.94], [-1.68, 5.53, 7.86], [-1.68, 9.38, 8.28], [-0.0, 7.75, 10.19], [-1.68, 9.2, 10.58], [-0.0, 6.71, 10.63], [-0.0, 5.66, 11.06], [-1.68, 8.92, 12.87], [0.0, 5.39, 13.31], [-1.68, 7.88, 13.31], [-1.68, 6.83, 13.76], [0.0, 5.09, 15.55], [-1.68, 6.53, 15.99], [0.0, 9.01, 15.99], [-3.36, 7.97, 16.43], [-1.68, 6.23, 18.22], [0.0, 7.66, 18.67], [-1.68, 5.18, 18.67], [-1.68, 9.1, 19.11], [0.04, 7.44, 20.87], [-1.69, 8.75, 21.38], [0.02, 6.36, 21.21], [-3.44, 5.33, 21.75], [-1.59, 8.95, 24.54], [-3.28, 5.44, 24.07], [-1.65, 7.88, 23.91], [-1.71, 7.05, 23.27], [-1.68, 11.52, 7.51], [-0.0, 12.89, 7.94], [-1.68, 10.49, 7.86], [5.04, 4.42, 8.28], [-0.0, 12.72, 10.19], [5.04, 4.23, 10.58], [-0.0, 11.68, 10.63], [-0.0, 10.63, 11.06], [5.04, 3.95, 12.87], [0.0, 10.36, 13.31], [-1.68, 12.84, 13.31], [-1.68, 11.8, 13.76], [0.0, 10.06, 15.55], [-1.68, 11.5, 15.99], [0.0, 13.98, 15.99], [3.36, 3.0, 16.43], [-1.68, 11.19, 18.22], [0.0, 12.63, 18.67], [-1.68, 10.15, 18.67], [5.04, 4.13, 19.11], [0.03, 12.32, 20.95], [5.08, 3.79, 21.51], [-0.01, 11.28, 21.41], [-3.29, 10.27, 21.83], [5.44, 4.18, 24.64], [-3.22, 10.35, 24.09], [-1.44, 12.98, 24.12], [-1.61, 12.12, 23.54], [1.68, 1.58, 7.51], [3.36, 2.96, 7.94], [-5.04, 10.49, 7.86], [1.68, 4.42, 8.28], [3.36, 2.78, 10.19], [1.68, 4.23, 10.58], [-3.36, 11.68, 10.63], [-3.36, 10.63, 11.06], [1.68, 3.95, 12.87], [-3.36, 10.36, 13.31], [1.68, 2.91, 13.31], [1.68, 1.86, 13.76], [-3.36, 10.06, 15.55], [1.68, 1.56, 15.99], [3.36, 4.04, 15.99], [0.0, 3.0, 16.43], [1.68, 1.26, 18.22], [3.36, 2.7, 18.67], [-5.04, 10.15, 18.67], [1.68, 4.13, 19.11], [-3.35, 12.35, 20.94], [1.75, 3.92, 21.37], [-3.3, 11.31, 21.38], [-0.04, 0.4, 21.92], [1.55, 3.93, 23.64], [0.11, 0.87, 24.16], [1.78, 3.0, 24.13], [2.06, 1.95, 24.62], [1.68, 6.55, 7.51], [3.36, 7.92, 7.94], [1.68, 5.53, 7.86], [1.68, 9.38, 8.28], [3.36, 7.75, 10.19], [1.68, 9.2, 10.58], [3.36, 6.71, 10.63], [3.36, 5.66, 11.06], [1.68, 8.92, 12.87], [3.36, 5.39, 13.31], [1.68, 7.88, 13.31], [1.68, 6.83, 13.76], [3.36, 5.09, 15.55], [1.68, 6.53, 15.99], [3.36, 9.01, 15.99], [0.0, 7.97, 16.43], [1.68, 6.23, 18.22], [3.36, 7.66, 18.67], [1.68, 5.18, 18.67], [1.68, 9.1, 19.11], [3.36, 7.32, 20.98], [1.68, 8.82, 21.44], [3.43, 6.31, 21.51], [0.02, 5.29, 21.56], [1.67, 8.72, 23.78], [-0.16, 5.46, 23.78], [1.56, 7.77, 24.27], [1.44, 6.63, 24.71], [1.68, 11.52, 7.51], [-3.36, 7.92, 7.94], [1.68, 10.49, 7.86], [-5.04, 9.38, 8.28], [-3.36, 7.75, 10.19], [-5.04, 9.2, 10.58], [-3.36, 6.71, 10.63], [-3.36, 5.66, 11.06], [-5.04, 8.92, 12.87], [-3.36, 5.39, 13.31], [-5.04, 7.88, 13.31], [1.68, 11.8, 13.76], [-3.36, 5.09, 15.55], [1.68, 11.5, 15.99], [-3.36, 9.01, 15.99], [0.0, 12.93, 16.43], [1.68, 11.19, 18.22], [-3.36, 7.66, 18.67], [1.68, 10.15, 18.67], [-5.04, 9.1, 19.11], [-3.43, 7.43, 20.9], [-5.06, 8.89, 21.4], [-3.43, 6.37, 21.33], [-0.05, 10.24, 21.88], [-5.01, 8.91, 23.69], [-0.0, 10.45, 24.16], [-5.0, 7.97, 24.16], [1.73, 11.74, 24.59], [5.04, 6.55, 7.51], [-0.0, 2.96, 7.94], [5.04, 5.53, 7.86], [-1.68, 4.42, 8.28], [-0.0, 2.78, 10.19], [-1.68, 4.23, 10.58], [-0.0, 1.74, 10.63], [-0.0, 0.69, 11.06], [-1.68, 3.95, 12.87], [0.0, 0.42, 13.31], [-1.68, 2.91, 13.31], [5.04, 6.83, 13.76], [0.0, 0.12, 15.55], [5.04, 6.53, 15.99], [0.0, 4.04, 15.99], [3.36, 7.97, 16.43], [5.04, 6.23, 18.22], [0.0, 2.7, 18.67], [5.04, 5.18, 18.67], [-1.68, 4.13, 19.11], [0.02, 2.44, 20.94], [-1.73, 3.9, 21.29], [-0.02, 1.43, 21.4], [3.48, 5.3, 22.04], [-1.71, 3.92, 23.48], [3.31, 5.26, 24.47], [-1.85, 2.96, 24.05], [4.73, 6.97, 24.63], [0.03, 2.5, 35.83], [0.6, 5.4, 35.25], [1.15, 0.86, 33.3], [1.7, 3.76, 32.79], [1.13, 0.82, 30.29], [1.65, 3.73, 29.75], [-0.03, 2.36, 27.86], [0.66, 5.6, 27.18], [3.39, 4.99, 35.83], [3.96, 7.89, 35.25], [4.51, 3.35, 33.3], [5.06, 6.24, 32.79], [4.46, 3.32, 30.31], [4.97, 6.16, 29.72], [3.21, 5.01, 27.79], [4.09, 7.85, 27.11], [-2.21, 5.81, 35.83], [-1.64, 8.71, 35.25], [-1.09, 4.17, 33.3], [-0.54, 7.07, 32.79], [-1.08, 4.17, 30.26], [-0.51, 7.09, 29.68], [-2.03, 5.78, 27.55], [-1.64, 8.71, 27.14], [1.15, 8.3, 35.83], [1.72, 11.2, 35.25], [2.27, 6.66, 33.3], [2.82, 9.55, 32.79], [2.27, 6.7, 30.29], [2.97, 9.62, 29.63], [1.09, 8.65, 27.85], [1.78, 11.38, 27.16], [-4.45, 9.13, 35.83], [2.84, 2.09, 35.25], [-3.33, 7.49, 33.3], [-2.77, 10.38, 32.79], [-3.3, 7.48, 30.28], [-2.79, 10.39, 29.71], [-4.45, 9.12, 27.78], [2.67, 2.12, 27.19], [-1.09, 11.61, 35.83], [6.2, 4.57, 35.25], [0.03, 9.97, 33.3], [0.58, 12.86, 32.79], [0.03, 10.0, 30.25], [0.57, 12.85, 29.75], [-1.17, 11.64, 27.74], [-0.68, 14.3, 27.18]], "largest_force_eV_per_A": 0.064}, "notes_on_the_results": {"warnings": ["The joined cell has rearranged, moving an atom of F in NaHF₂ by 1.4 Å, and another search could end elsewhere."]}, "run_times": ["structure search with the learned potential PET-MAD and D3 (216 atoms): 830 s on 16 vCPUs (AMD EPYC).", "r²SCAN+rVV10 potentials and edges of a bulk crystal in our DFT code (4 atoms): 4 s on 16 vCPUs (AMD EPYC).", "HSE06 band edges of a bulk crystal in our DFT code (4 atoms): 9 s on 16 vCPUs (Intel Xeon).", "r²SCAN+rVV10 relaxation of a slab in our DFT code, 2 runs (168 to 216 atoms): 149 to 982 s each on 16 vCPUs (AMD EPYC).", "r²SCAN+rVV10 single point of a slab in our DFT code (216 atoms): 179 s on 60 vCPUs (AMD EPYC).", "r²SCAN+rVV10 single point of a slab in our DFT code (168 atoms): 171 s on 16 vCPUs (AMD EPYC).", "r²SCAN+rVV10 relaxation of a slab in our DFT code (48 atoms): 250 s on 16 vCPUs (AMD EPYC).", "r²SCAN+rVV10 single point of a slab in our DFT code (48 atoms): 265 s on 16 vCPUs (AMD EPYC)."]}